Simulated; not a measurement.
{"property": "nucleation of a metal on a surface: a small cluster, flat against heaped", "metal": "Mo", "atoms": 2, "substrate": "monolayer MoS₂", "series": ["Mo clusters on monolayer MoS₂, by the number of atoms", "Clusters of 2 atoms on monolayer MoS₂, by the metal", "Clusters of 2 Mo atoms, by the substrate"], "slab": "It's one free-standing layer. Its cell has 48 atoms.", "method": "Plane-wave PAW DFT, with a dipole correction, a 2×2 k-mesh and 0.03 eV of Gaussian smearing, from which the energies are extrapolated to none. r²SCAN+rVV10 (cutoff 450 eV) chose the structures. PBEsol (420 eV) and rev-vdW-DF2 (420 eV) relaxed those again wherever they give a value, with no wider search. Each of these has its own lattice constant. HSE06+D3(BJ) (420 eV) gives single points on r²SCAN+rVV10's structures. In the DFT code each final energy had a search for lower electronic states with collinear spins, which doesn't try every magnetic order. There is no spin–orbit, zero-point or thermal term, and no vibrations were calculated. The free atom is in each method's lowest state, which needn't be the real atom's.", "search": "The learned potentials PET-MAD-S v1.6.0 and PET-OMat-S v1.0.0 (with D3) and a third one relaxed 350 random, grown and altered starts, and any that split or came within 4.3 Å of its periodic image was dropped. r²SCAN+rVV10 at 450 eV on a 1×1 k-mesh shifted off Γ began to relax 14 of their low structures, and went on with 9, of which 4 had the full settings. A potential also chose some of the relaxations' steps, but every structure here ends on DFT's own forces (at most 0.06 eV/Å, or 0.08 in the other relaxed methods).", "definitions": "A cluster is heaped if an atom sits on top of others, or stands over 1.2 Å above one and clearly further from the slab, so an upright one counts. Any other is called flat, and can be tilted, puckered or even three-dimensional. Either may be a saddle. One under which a bond of the slab has parted counts apart, as reacted. Reactions, alloying and defects weren't searched for. But for their difference, the energies are of the lower of flat and heaped, and a positive binding is a gain.", "known_errors": "This method missed our own marks against measurements. In r²SCAN+rVV10, dimers' binding on metals had a median error of 47% (0.09 eV; always guessing the measured median gives 34%), too strong in 6 of 14, with the right sign in 10 of 11 changes over 0.1 eV. Lone atoms' binding, nearly all on metals, had a median error of 26% (0.53 eV; always guessing the measured median gives 15%), too strong in 21 of 26, with the right sign in 48 of 62 changes over 0.1 eV. Whether the flat cluster of six is the lower gave the observed wetting in 50 of 59 pairs, and wrongly said 'wets' in 9 and 'does not wet' in 0, while guessing that metals alone are wetted gets 50. No nitride, silica or passivated face was among these. A search of twice the effort from another seed, on 25 random pairs of this sort, ended over 0.1 eV lower for 8 of 129 structures and as much higher for 1 (by at most 1.2 eV, or 11% of that one's binding against free atoms). It found 6 forms that the first hadn't, and missed 3. With a denser mesh (and a metal one layer thicker) or a wider sheet, the binding per atom of 12 clusters of four against free atoms moved by at most 0.09 eV (2%). Heaped less flat moved by at most 0.11 eV (10% of its mean size), but for one case whose new search missed the lowest heap, by 2.0 eV.", "doubts": ["Some of these results are doubtful; see the notes after them."], "energies_eV": {"heaped less flat, for the whole cluster (positive if flat is lower)": {"r²SCAN+rVV10": 0.22, "PBEsol": 0.4, "rev-vdW-DF2": 0.37, "HSE06+D3(BJ)": 0.24}, "binding per atom, against lone adatoms": {"r²SCAN+rVV10": 0.9, "HSE06+D3(BJ)": 0.7}, "binding of the last atom, against a lone adatom": {"r²SCAN+rVV10": 1.81, "HSE06+D3(BJ)": 1.41}, "energy per atom over the bulk metal": {"r²SCAN+rVV10": 3.93, "PBEsol": 4.0, "rev-vdW-DF2": 3.76}, "binding per atom, against free atoms": {"r²SCAN+rVV10": 2.06, "PBEsol": 3.12, "rev-vdW-DF2": 3.0, "HSE06+D3(BJ)": 2.17}}, "agreement_on_the_sign": {"heaped less flat, for the whole cluster (positive if flat is lower)": "all 4 methods agree", "binding per atom, against lone adatoms": "all 4 methods agree"}, "reacted_over_the_lowest_intact_in_r²SCAN+rVV10_eV": -2.84, "structures_in_r²SCAN+rVV10": {"surface_cell_ang": [[12.69, 0.0], [6.34, 10.99]], "flat": {"shape": "a line", "raised_atoms": 0, "distances_between_neighbours_ang": [2.03], "each_atom's_nearest_in_the_slab_ang": ["S 2.54", "S 2.63, S 2.63"], "heights_over_the_clean_slab's_highest_atom_but_H_ang": [2.48, 2.12], "largest_move_of_a_slab_atom_but_H_ang": 0.02, "bader_charge_e": 0.68, "atoms'_Hirshfeld_moments_muB": [-2.2, 2.0], "moment_of_the_cell_muB": 0.0, "highest_filled_and_lowest_empty_level_on_the_mesh_from_the_vacuum_eV": [-4.41, -3.93], "binding_within_the_cluster_lifted_off_and_frozen_eV": 2.58, "binding_of_that_frozen_cluster_to_the_slab_eV": 1.54, "distance_to_its_periodic_image_ang": 11.0, "atoms_from_its_middle_ang": ["Mo -0.87 -0.50 0.18", "Mo 0.87 0.50 -0.18"], "nearest_slab_atoms_ang": ["S -1.37 -0.79 -2.29", "S 1.80 -0.78 -2.28", "S 0.23 1.95 -2.28"]}, "heaped": {"shape": "a line", "raised_atoms": 1, "distances_between_neighbours_ang": [2.03], "each_atom's_nearest_in_the_slab_ang": ["S 4.29", "S 2.62, S 2.62, S 2.63"], "heights_over_the_clean_slab's_highest_atom_but_H_ang": [3.92, 1.89], "largest_move_of_a_slab_atom_but_H_ang": 0.03, "bader_charge_e": 0.56, "atoms'_Hirshfeld_moments_muB": [2.8, -1.8], "moment_of_the_cell_muB": 0.0, "highest_filled_and_lowest_empty_level_on_the_mesh_from_the_vacuum_eV": [-4.16, -3.86], "binding_within_the_cluster_lifted_off_and_frozen_eV": 2.58, "binding_of_that_frozen_cluster_to_the_slab_eV": 1.32, "distance_to_its_periodic_image_ang": 12.7, "atoms_from_its_middle_ang": ["Mo 0.00 0.03 1.01", "Mo 0.00 -0.03 -1.01"], "nearest_slab_atoms_ang": ["S -1.60 0.89 -2.88", "S 1.60 0.89 -2.88", "S 0.00 -1.88 -2.88"]}, "reacted": {"shape": "a line", "distances_between_neighbours_ang": [2.22], "each_atom's_nearest_in_the_slab_ang": ["S 2.25, S 2.42, S 2.42", "S 2.48, S 2.69, S 2.69, Mo 2.70, Mo 2.70"], "heights_over_the_clean_slab's_highest_atom_but_H_ang": [1.37, 0.39], "slab_bonds_parted": {"Mo–S": 3}, "largest_move_of_a_slab_atom_but_H_ang": 2.86, "bader_charge_e": 1.62, "atoms'_Hirshfeld_moments_muB": [0.0, 0.0], "moment_of_the_cell_muB": 0.0, "highest_filled_and_lowest_empty_level_on_the_mesh_from_the_vacuum_eV": [-5.13, -4.52], "distance_to_its_periodic_image_ang": 11.1, "atoms_from_its_middle_ang": ["Mo 0.86 -0.50 0.49", "Mo -0.86 0.50 -0.49"], "nearest_slab_atoms_ang": ["S -0.61 0.35 1.97", "S 2.69 0.28 -0.90", "S 1.11 -2.46 -0.90", "S -3.50 0.25 -0.95", "S -1.97 2.91 -0.95", "Mo -2.03 -0.68 -2.62", "Mo -0.42 2.10 -2.62", "Mo 1.08 -0.62 -2.46", "S -1.99 -2.44 -0.97", "S 1.12 2.95 -0.97"]}}, "states_in_HSE06+D3(BJ)": {"flat": {"moment_of_the_cell_muB": 0.0, "highest_filled_and_lowest_empty_level_on_the_mesh_from_the_vacuum_eV": [-4.32, -3.72]}, "heaped": {"moment_of_the_cell_muB": 0.0, "highest_filled_and_lowest_empty_level_on_the_mesh_from_the_vacuum_eV": [-4.11, -3.62]}, "clean slab": {"band_edges_from_the_vacuum_on_a_3x3_mesh_through_Gamma_eV": [-6.38, -4.23]}, "D3's_part_of_heaped_less_flat_which_can_jump_with_coordination_eV": 0.23}, "lone_adatom": {"binding_against_the_free_atom_eV": {"r²SCAN+rVV10": 1.16, "HSE06+D3(BJ)": 1.47}, "in_r²SCAN+rVV10": {"each_atom's_nearest_in_the_slab_ang": ["S 2.27, S 2.36, S 2.36"], "largest_move_of_a_slab_atom_but_H_ang": 0.42, "bader_charge_e": 0.91, "atoms'_Hirshfeld_moments_muB": [2.9], "moment_of_the_cell_muB": 4.0, "highest_filled_and_lowest_empty_level_on_the_mesh_from_the_vacuum_eV": [-4.47, -3.86]}}, "free_atom's_unpaired_electrons": {"r²SCAN+rVV10": 6.0, "PBEsol": 6.0, "rev-vdW-DF2": 6.0, "HSE06+D3(BJ)": 6.0}, "bulk_metal_cohesive_energy_eV": {"r²SCAN+rVV10": 5.99, "PBEsol": 7.12, "rev-vdW-DF2": 6.76}, "clean_slab_in_r²SCAN+rVV10": {"band_edges_from_the_vacuum_on_a_3x3_mesh_through_Gamma_eV": [-6.16, -4.39]}, "notes_on_the_results": {"doubts": ["With 2 Mo a reacted structure lies lower in r²SCAN+rVV10, so the intact ones that the energies use are only metastable."]}, "run_times": ["relaxations with a learned potential, and not DFT, 6 runs (49 to 50 atoms): 1 to 10 s each on one shared H100.", "search for a cluster's structures on the learned potential PET-MAD-S v1.6.0, 2 runs (49 to 50 atoms): 66 to 139 s each on 8 vCPUs (AMD EPYC, Intel Xeon).", "search for a cluster's structures on the learned potential PET-OMat-S v1.0.0, 2 runs (49 to 50 atoms): 71 to 248 s each on 8 vCPUs (AMD EPYC).", "r²SCAN+rVV10 points of a first look at a cluster, in the DFT code, 6 runs (49 to 50 atoms): 90 to 218 s each on 8 vCPUs (AMD EPYC).", "r²SCAN+rVV10 points of a first look at a cluster (first steps chosen on PET-MAD-S v1.6.0, corrected to them), in the DFT code, 8 runs (49 to 50 atoms): 110 to 253 s each on 8 vCPUs (AMD EPYC).", "r²SCAN+rVV10 points of a first look at a cluster (first steps chosen on PET-OMat-S v1.0.0, corrected to them), in the DFT code, 6 runs (49 to 50 atoms): 105 to 188 s each on 8 vCPUs (AMD EPYC).", "r²SCAN+rVV10 points that relax a cluster (first steps chosen on PET-OMat-S v1.0.0, corrected to them), in the DFT code, 3 runs (50 atoms): 630 to 673 s each on 8 vCPUs (AMD EPYC).", "r²SCAN+rVV10 points that relax a cluster (first steps chosen on PET-MAD-S v1.6.0, corrected to them), in the DFT code, 7 runs (49 to 50 atoms): 28 to 740 s each on 8 vCPUs (AMD EPYC).", "r²SCAN+rVV10 points that relax a cluster, in the DFT code, 3 runs (49 to 50 atoms): 76 to 167 s each on 8 vCPUs (AMD EPYC).", "r²SCAN+rVV10 points that relax a cluster, with the search for lower states (first steps chosen on PET-MAD-S v1.6.0, corrected to them), in the DFT code, 4 runs (49 to 50 atoms): 273 to 329 s each on 16 vCPUs (AMD EPYC).", "r²SCAN+rVV10 points that relax a cluster, with the search for lower states (first steps chosen on PET-OMat-S v1.0.0, corrected to them), in the DFT code (50 atoms): 248 s on 16 vCPUs (AMD EPYC).", "PBEsol points that relax a cluster, with the search for lower states (first steps chosen on PET-MAD-S v1.6.0, corrected to them), in the DFT code, 3 runs (49 to 50 atoms): 159 to 187 s each on 16 vCPUs (AMD EPYC).", "rev-vdW-DF2 points that relax a cluster, with the search for lower states (first steps chosen on PET-MAD-S v1.6.0, corrected to them), in the DFT code, 3 runs (49 to 50 atoms): 206 to 212 s each on 16 vCPUs (AMD EPYC).", "HSE06+D3(BJ) single point of a cluster on its slab, with the search for lower states, in the DFT code, 2 runs (50 atoms): 34 s each on one H100.", "r²SCAN+rVV10 single points of a cluster lifted off its slab, with the search for lower states, in the DFT code, 2 runs (2 atoms): 74 to 100 s each on 8 vCPUs (AMD EPYC).", "r²SCAN+rVV10 scan of a sheet's lattice constant in the DFT code (3 atoms): 13 s on 8 vCPUs (AMD EPYC).", "r²SCAN+rVV10 relaxation of a clean slab (48 atoms): 125 s on 16 vCPUs (AMD EPYC).", "test of whether clusters break a slab's bonds, on the learned potential PET-MAD-S v1.6.0 (52 atoms): 109 s on 4 vCPUs (AMD EPYC).", "test of whether clusters break a slab's bonds, on the learned potential PET-OMat-S v1.0.0 (52 atoms): 77 s on 4 vCPUs (AMD EPYC).", "drawing of a cluster's random starts, 14 runs (49 to 54 atoms): 1 to 3 s each on 4 vCPUs (AMD EPYC).", "r²SCAN+rVV10 points that relax a cluster, with the search for lower states, in the DFT code (49 atoms): 167 s on 16 vCPUs (AMD EPYC).", "PBEsol scan of a sheet's lattice constant in the DFT code (3 atoms): 12 s on 8 vCPUs (AMD EPYC).", "PBEsol relaxation of a clean slab, 2 runs (48 atoms): 7 to 36 s each on 16 vCPUs (AMD EPYC).", "rev-vdW-DF2 scan of a sheet's lattice constant in the DFT code (3 atoms): 16 s on 8 vCPUs (AMD EPYC).", "rev-vdW-DF2 relaxation of a clean slab, 2 runs (48 atoms): 13 to 48 s each on 16 vCPUs (AMD EPYC).", "HSE06+D3(BJ) single point of a cluster on its slab, with the search for lower states, in the DFT code (49 atoms): 41 s on one H200.", "r²SCAN+rVV10 single point of a clean slab, with the search for lower states, in the DFT code (48 atoms): 108 s on 16 vCPUs (AMD EPYC).", "r²SCAN+rVV10 states of a free atom in the DFT code (1 atoms): 25 s on 8 vCPUs (AMD EPYC).", "r²SCAN+rVV10 relaxation of a bulk metal in the DFT code (1 atoms): 9 s on 8 vCPUs (AMD EPYC).", "r²SCAN+rVV10 single point of a clean slab, for its band edges, in the DFT code (48 atoms): 11 s on one H200.", "PBEsol single point of a clean slab, with the search for lower states, in the DFT code (48 atoms): 35 s on 16 vCPUs (AMD EPYC).", "PBEsol states of a free atom in the DFT code (1 atoms): 10 s on 8 vCPUs (AMD EPYC).", "PBEsol relaxation of a bulk metal in the DFT code (1 atoms): 7 s on 8 vCPUs (AMD EPYC).", "rev-vdW-DF2 single point of a clean slab, with the search for lower states, in the DFT code (48 atoms): 43 s on 16 vCPUs (AMD EPYC).", "rev-vdW-DF2 states of a free atom in the DFT code (1 atoms): 18 s on 8 vCPUs (AMD EPYC).", "rev-vdW-DF2 relaxation of a bulk metal in the DFT code (1 atoms): 7 s on 8 vCPUs (AMD EPYC).", "HSE06+D3(BJ) single point of a clean slab, with the search for lower states, in the DFT code (48 atoms): 298 s on 32 vCPUs (AMD EPYC).", "HSE06+D3(BJ) states of a free atom in the DFT code (1 atoms): 21 s on 8 vCPUs (AMD EPYC).", "HSE06+D3(BJ) single point of a clean slab, for its band edges, in the DFT code (48 atoms): 9 s on one H200."]}